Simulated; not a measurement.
{"reaction": "WH3(O)Cl + H2 → WH4(O) + HCl", "what": "Hydrogenolysis in the gas: one H of H2 takes the place of Cl on W, and that leaves with the other.", "about": "One reaction of two uncharged molecules in the gas. The first is a precursor for atomic layer or chemical vapour deposition, a fragment of one or the product of its earlier exchanges, and the other a co-reactant, etchant, by-product or radical that it may meet. Such reactions run where doses overlap, and are only analogues of those on a surface. The reaction was listed by rule, so the same pair may react faster in another way, and its molecules may never have been made. Each is taken as a monomer, though some, such as BH3 and many of Al's, dimerise. Formulas show which atoms are joined, and no multiple bonds.", "method": {"program": "PySCF 2.15.1, in Gaussian basis sets with density fitting. Elements beyond Kr have scalar-relativistic core potentials, and lighter ones no relativity.", "search": "The learned potential OrbMol-v2 searched each molecule's shapes, conformers and spins. It sought the path from random guesses with the bonds half made, and by drawing the free molecules together, and followed each saddle down on both sides. Isomers of one complex are taken to interconvert freely.", "structures": "The lowest few forms of each molecule and the lowest path's saddles were relaxed in ωB97X-D3(BJ), in def2-TZVP with def2-SVP on C and H. So were that path's intermediates, and the reactants' complex and the deepest one where the potential binds them by over 34 kJ/mol, in one whole spin. That functional also gave the harmonic vibrations (by finite differences), the dipoles, the Mayer bond orders and the Hirshfeld charges, whose free atoms are spherical, spin-restricted Hartree–Fock ones.", "energies": "Single points on those structures in def2-TZVPD, with no counterpoise correction. ωB97M-V is the main method, and each molecule has the spin that is lowest in it. Open shells are unrestricted, and so is a singlet saddle, pair's complex or molecule with a partly filled d shell, where ωB97X-D3(BJ) finds that lower. Those states were tested for stability only in that functional, from which the others start. The d⁰ molecules of Cr, Ru and Os were tested too, unless a doubt says otherwise, but are taken as open shells only where all four functionals prefer that by 8 kJ/mol or more, since exact exchange favours it. Other singlet molecules are restricted and untested. r²SCAN has no exact exchange, and usually puts barriers too low. Spin–orbit coupling is left out, but for the levels of free O, OH and halogen atoms, which are from separate first-order PBE0 runs in our DFT code.", "CCSD(T)": "On restricted Hartree–Fock orbitals with a frozen core, in def2-TZVPP, plus MP2's change on going to def2-QZVPP. It isn't extrapolated to a complete basis. Transition metals' outer s and p shells, and the d shells of Ga to Br and In to I, are correlated in these valence bases with no counterpoise correction, which overbinds their saddles and complexes (by up to 26 kJ/mol, or 39%, in a few tests in MP2).", "thermal_terms": "Ideal gases at 1 bar, of rigid rotors with unscaled harmonic vibrations, each in one conformer. The entropy of modes under about 100 cm⁻¹ is damped by Grimme's formula. All the methods share these terms.", "rates": "Transition-state theory from the free reactants over each saddle, with Eckart's tunnelling. That is in series with their meeting, as hard spheres 5 Å across, and with the products' parting, by detailed balance with such a meeting (or for a single product, with its falling apart at kT/h). They're forward rates, in the limit of high pressure, with any complex in a steady state. An error of 10 kJ/mol changes one eightfold at 300 °C. The shared entropies' error can be tenfold too, and isn't in the spread."}, "known_errors": ["Against measurements on small molecules, ωB97M-V missed three of our five marks. Its reaction enthalpies are off by 7 kJ/mol on average (8%) in 27 cases with no transition metal, which passed, and by 20 (24%) in 14 with one, which missed. Its 16 rates of abstraction are off threefold on average, which passed. Its 12 other rates are off twentyfold, and their changes between like cases by 106%, which missed. The worst are its only two of transition metals: Ti(NMe2)4 with NH3 is ten million times too slow, for no known reason, and Fe(CO)4 with H2, which changes spin, 20,000 times too fast. Its 20 activation energies are off by 7 kJ/mol (42%), which missed. In that order CCSD(T), which lacks that Ti case, is off by 6%, 16%, elevenfold, eightfold and 21%. Four more cases have no calculated rate. Nearly all the rates are of silanes and germanes, and none is of Mo, W, Ru, Rh or Ir, nor of an exchange between centres, a silylation, an addition to an oxo or a transfer of O.", "In 47 random cases with a rate, most of them small, a separate search from other random starts gave one over ten times higher in 1 (2%), by 300,000 times, and over ten times lower in 2.", "DFT refines only the potential's lowest saddle for a stage, unless that fails. "], "molecules": {"WH3(O)Cl": {"spin": "singlet", "reacting_bonds": ["W–Cl 2.27 Å, order 1.09"], "charges_e": ["W +0.56"], "dipole_D": 1.35, "symmetry_number": 1}, "H2": {"spin": "singlet", "reacting_bonds": ["H–H 0.76 Å, order 1.00"], "dipole_D": 0.0, "symmetry_number": 2}, "WH4(O)": {"spin": "singlet", "reacting_bonds": ["W–H 1.78 Å, order 0.95"], "charges_e": ["W +0.59"], "dipole_D": 1.81, "symmetry_number": 1}, "HCl": {"spin": "singlet", "reacting_bonds": ["H–Cl 1.28 Å, order 0.99"], "dipole_D": 1.26, "symmetry_number": 1}}, "reaction_enthalpy_at_298_K_kJ_mol": {"ωB97M-V": 179.4, "PW6B95-D3(BJ)": 186.6, "PBE0-D3(BJ)": 182.7, "r²SCAN-D4": 193.8, "CCSD(T)": 185.8, "range": "14.4 kJ/mol, 8% of their mean size", "signs": "agree"}, "of_which_zero_point_kJ_mol": 2.7, "reaction_entropy_at_298_K_J_mol_K": 27.4, "ωB97M-V_reaction_free_energy_at_1_bar_kJ_mol": {"100 °C": 169.3, "200 °C": 166.8, "300 °C": 164.6, "400 °C": 162.4}, "paths": [{"whole_spin": "singlet", "tries": 64, "path": "The lowest found. A lower one may exist.", "stages": [{"no_barrier": "On the potential the free products can fall together into the reactants' complex with no barrier. ωB97X-D3(BJ) single points at 22 places on that approach, from +0 to -198 kJ/mol over those molecules in their lowest spins, show none over 4 kJ/mol, though one between two of them wouldn't show, and that functional and basis tend to bind more than ωB97M-V does."}], "lowest_complexes_found": [{"what": "the products' complex", "enthalpy_over_the_free_reactants_at_298_K_kJ_mol": {"ωB97M-V": 111.9, "PW6B95-D3(BJ)": 120.5, "PBE0-D3(BJ)": 110.9, "r²SCAN-D4": 121.5, "range": "10.6 kJ/mol, 9% of their mean size", "signs": "agree"}, "entropy_at_298_K_J_mol_K": -108.7, "parting": ["W–Cl 2.55 Å, order 0.41", "H–H 2.55 Å, order 0.00"], "forming": ["W–H 1.74 Å, order 0.95", "H–Cl 1.29 Å, order 0.94"], "charge_on_the_first_reactants_atoms_e": -0.04}]}], "rates": {"no_saddle": "The methods enter only by the reaction's free energy, so their agreement says nothing of the rate's error.", "°C": [100, 200, 300, 400], "log10_rate_constant_cm3_per_molecule_and_s": {"ωB97M-V": [-33.1, -27.8, -24.3, -21.9], "PW6B95-D3(BJ)": [-34.1, -28.6, -25.0, -22.4], "PBE0-D3(BJ)": [-33.6, -28.1, -24.6, -22.1], "r²SCAN-D4": [-35.1, -29.3, -25.6, -23.0], "CCSD(T)": [-34.0, -28.5, -24.9, -22.4], "range": [2.0, 1.5, 1.3, 1.1]}, "ωB97M-V_log10_chance_per_collision": [-24.3, -19.0, -15.6, -13.2], "ωB97M-V_limited_at_300_°C_by": "the products' parting, so this is only a ceiling, and the need to line up can make the real rate far lower"}, "run_times": ["search over shapes, conformers and spins, with the learned potential OrbMol-v2, 4 runs (2 to 6 atoms): 10 to 17 s each on 4 vCPUs (AMD EPYC, Intel Xeon).", "ωB97X-D3(BJ) relaxations and vibrations, and single points in four functionals, in PySCF, 4 runs (2 to 6 atoms): 8 to 121 s each on 4 vCPUs (AMD EPYC).", "search for forms with the ligands in other places, with the learned potential OrbMol-v2, 2 runs (6 atoms): 27 to 30 s each on 4 vCPUs (AMD EPYC, Intel Xeon).", "ωB97X-D3(BJ) relaxations and vibrations, and single points in four functionals, in PySCF, 2 runs (6 atoms): 46 to 85 s each on 8 vCPUs (AMD EPYC).", "search for a reaction's path, with the learned potential OrbMol-v2 (8 atoms): 185 s on 16 vCPUs (AMD EPYC).", "ωB97X-D3(BJ) single points along a path, in PySCF (8 atoms): 120 s on 4 vCPUs (Intel Xeon).", "ωB97X-D3(BJ) relaxation of a complex, its vibrations, and single points in four functionals, in PySCF (8 atoms): 321 s on 4 vCPUs (Intel Xeon).", "CCSD(T) in a triple-zeta basis, and MP2 in that and a quadruple-zeta one, in PySCF (6 atoms): 113 s on 8 vCPUs (AMD EPYC).", "CCSD(T) in a triple-zeta basis, and MP2 in that and a quadruple-zeta one, in PySCF, 3 runs (2 to 6 atoms): 4 to 54 s each on 4 vCPUs (AMD EPYC)."]}